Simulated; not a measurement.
{"series": "Sb clusters on Ru(0001), with a full layer of H in fcc hollows", "what_changes": "the number of atoms", "about": "These values are gathered from the members' own records, and the series may have further members that aren't given here. A pair of members is compared in the methods that have both. The methods disagree on it if two put it in opposite orders, each by more than any stated margin, and it's otherwise too close to tell if one is within that margin. Signs are counted likewise. A percentage is null where the mean size is within the margin. Agreement between methods doesn't show that they're right.", "quantities": [{"quantity": "heaped less flat, for the whole cluster (positive if flat is lower), in eV", "methods_and_checks": ["Slab DFT in our DFT code, on the lowest flat and heaped clusters that a search with learned potentials and DFT found. Each semilocal method relaxed those, and any hybrid's or VASP's values are single points. A positive binding is a gain. One that breaks or much stretches a bond of the slab counts as reacted, and is used only where no other was found, or where most clusters react. A cluster is heaped if an atom sits on top of others, or stands over 1.2 Å above one and clearly further from the slab, so an upright one counts. Any other is called flat, and can be tilted, puckered or even three-dimensional. Either may be a saddle. This method missed our own marks against measurements. In r²SCAN+rVV10, dimers' binding on metals had a median error of 47% (0.09 eV; always guessing the measured median gives 34%), too strong in 6 of 14, with the right sign in 10 of 11 changes over 0.1 eV. Lone atoms' binding, nearly all on metals, had a median error of 26% (0.53 eV; always guessing the measured median gives 15%), too strong in 21 of 26, with the right sign in 48 of 62 changes over 0.1 eV. Whether the flat cluster of six is the lower gave the observed wetting in 50 of 59 pairs, and wrongly said 'wets' in 9 and 'does not wet' in 0, while guessing that metals alone are wetted gets 50. No nitride, silica or passivated face was among these. The search can miss a form's lowest cluster, and the slab, its mesh or a sheet's cell can be too small. A search of twice the effort from another seed, on 25 random pairs whose surface mostly stays intact, ended over 0.1 eV lower for 8 of 129 structures and as much higher for 1 (by at most 1.2 eV, or 11% of that one's binding against free atoms). It found 6 forms that the first hadn't, and missed 3. With a denser mesh (and a metal one layer thicker) or a wider sheet, the binding per atom of 12 clusters of four against free atoms moved by at most 0.09 eV (2%). Heaped less flat moved by at most 0.11 eV (10% of its mean size), but for one case whose new search missed the lowest heap, by 2.0 eV."], "members": [{"member": "2 atoms", "note": "Its own record lists doubts.", "r²SCAN+rVV10": 2.51, "RPBE": 1.96, "PBEsol": 2.65}, {"member": "3 atoms", "note": "Its own record lists doubts.", "r²SCAN+rVV10": 1.98, "RPBE": 1.55, "PBEsol": 2.01}, {"member": "4 atoms", "note": "Its own record lists doubts.", "r²SCAN+rVV10": 1.83, "RPBE": 1.44, "PBEsol": 1.88}, {"member": "5 atoms", "note": "Its own record lists doubts.", "r²SCAN+rVV10": 1.66, "RPBE": 1.12, "PBEsol": 1.69}], "agreement": {"margin": 0.05, "all methods": {"on_each_member's_sign": {"agree": 4, "disagree": 0}, "on_each_pair's_order": {"agree": 6, "disagree": 0}}, "RPBE against r²SCAN+rVV10": {"on_each_member's_sign": {"agree": 4, "disagree": 0}, "on_each_pair's_order": {"agree": 6, "disagree": 0}, "mean_difference": -0.477, "mean_absolute_difference_as_percent_of_the_mean_size": 23.9, "mean_absolute_difference_in_changes_between_members_as_percent_of_their_mean_size": 21.9}, "PBEsol against r²SCAN+rVV10": {"on_each_member's_sign": {"agree": 4, "disagree": 0}, "on_each_pair's_order": {"agree": 6, "disagree": 0}, "mean_difference": 0.0625, "mean_absolute_difference_as_percent_of_the_mean_size": 3.1, "mean_absolute_difference_in_changes_between_members_as_percent_of_their_mean_size": 13.0}}}, {"quantity": "binding of the last atom, against a lone adatom, in eV", "methods_and_checks": ["Slab DFT in our DFT code, on the lowest flat and heaped clusters that a search with learned potentials and DFT found. Each semilocal method relaxed those, and any hybrid's or VASP's values are single points. A positive binding is a gain. One that breaks or much stretches a bond of the slab counts as reacted, and is used only where no other was found, or where most clusters react. A cluster is heaped if an atom sits on top of others, or stands over 1.2 Å above one and clearly further from the slab, so an upright one counts. Any other is called flat, and can be tilted, puckered or even three-dimensional. Either may be a saddle. This method missed our own marks against measurements. In r²SCAN+rVV10, dimers' binding on metals had a median error of 47% (0.09 eV; always guessing the measured median gives 34%), too strong in 6 of 14, with the right sign in 10 of 11 changes over 0.1 eV. Lone atoms' binding, nearly all on metals, had a median error of 26% (0.53 eV; always guessing the measured median gives 15%), too strong in 21 of 26, with the right sign in 48 of 62 changes over 0.1 eV. Whether the flat cluster of six is the lower gave the observed wetting in 50 of 59 pairs, and wrongly said 'wets' in 9 and 'does not wet' in 0, while guessing that metals alone are wetted gets 50. No nitride, silica or passivated face was among these. The search can miss a form's lowest cluster, and the slab, its mesh or a sheet's cell can be too small. A search of twice the effort from another seed, on 25 random pairs whose surface mostly stays intact, ended over 0.1 eV lower for 8 of 129 structures and as much higher for 1 (by at most 1.2 eV, or 11% of that one's binding against free atoms). It found 6 forms that the first hadn't, and missed 3. With a denser mesh (and a metal one layer thicker) or a wider sheet, the binding per atom of 12 clusters of four against free atoms moved by at most 0.09 eV (2%). Heaped less flat moved by at most 0.11 eV (10% of its mean size), but for one case whose new search missed the lowest heap, by 2.0 eV."], "members": [{"member": "2 atoms", "note": "The lone adatom has pushed an H beneath the metal's top layer. So a binding against lone adatoms counts that gain for every one of them, and doesn't say how atoms bind when they meet on the intact surface. Its own record lists doubts.", "r²SCAN+rVV10": -0.06, "RPBE": -0.07, "PBEsol": -0.02}, {"member": "3 atoms", "note": "The lone adatom has pushed an H beneath the metal's top layer. So a binding against lone adatoms counts that gain for every one of them, and doesn't say how atoms bind when they meet on the intact surface. Its own record lists doubts.", "r²SCAN+rVV10": -0.16, "RPBE": -0.14, "PBEsol": -0.11}, {"member": "4 atoms", "note": "The lone adatom has pushed an H beneath the metal's top layer. So a binding against lone adatoms counts that gain for every one of them, and doesn't say how atoms bind when they meet on the intact surface. Its own record lists doubts.", "r²SCAN+rVV10": -0.33, "RPBE": -0.33, "PBEsol": -0.24}, {"member": "5 atoms", "note": "The lone adatom has pushed an H beneath the metal's top layer. So a binding against lone adatoms counts that gain for every one of them, and doesn't say how atoms bind when they meet on the intact surface. Its own record lists doubts.", "r²SCAN+rVV10": -0.33, "RPBE": -0.36, "PBEsol": -0.25}], "agreement": {"margin": 0.05, "all methods": {"on_each_member's_sign": {"agree": 3, "disagree": 0, "too_close_to_tell": 1}, "on_each_pair's_order": {"agree": 5, "disagree": 0, "too_close_to_tell": 1}}, "RPBE against r²SCAN+rVV10": {"on_each_member's_sign": {"agree": 4, "disagree": 0}, "on_each_pair's_order": {"agree": 5, "disagree": 0, "too_close_to_tell": 1}, "mean_difference": -0.005, "mean_absolute_difference_as_percent_of_the_mean_size": 6.8, "mean_absolute_difference_in_changes_between_members_as_percent_of_their_mean_size": 16.3}, "PBEsol against r²SCAN+rVV10": {"on_each_member's_sign": {"agree": 3, "disagree": 0, "too_close_to_tell": 1}, "on_each_pair's_order": {"agree": 5, "disagree": 0, "too_close_to_tell": 1}, "mean_difference": 0.065, "mean_absolute_difference_as_percent_of_the_mean_size": 29.5, "mean_absolute_difference_in_changes_between_members_as_percent_of_their_mean_size": 18.4}}}]}